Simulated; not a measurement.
{"series": "Al clusters on monolayer 1T-SnS₂", "what_changes": "the number of atoms", "about": "These values are gathered from the members' own records, and the series may have further members that aren't given here. A pair of members is compared in the methods that have both. The methods disagree on it if two put it in opposite orders, each by more than any stated margin, and it's otherwise too close to tell if one is within that margin. Signs are counted likewise. A percentage is null where the mean size is within the margin. Agreement between methods doesn't show that they're right.", "quantities": [{"quantity": "heaped less flat, for the whole cluster (positive if flat is lower), in eV", "methods_and_checks": ["Slab DFT in our DFT code, on the lowest flat and heaped clusters that a search with learned potentials and DFT found. Each semilocal method relaxed those, and any hybrid's or VASP's values are single points. A positive binding is a gain. One that breaks or much stretches a bond of the slab counts as reacted, and is used only where no other was found, or where most clusters react. A cluster is heaped if an atom sits on top of others, or stands over 1.2 Å above one and clearly further from the slab, so an upright one counts. Any other is called flat, and can be tilted, puckered or even three-dimensional. Either may be a saddle. This method missed our own marks against measurements. In r²SCAN+rVV10, dimers' binding on metals had a median error of 47% (0.09 eV; always guessing the measured median gives 34%), too strong in 6 of 14, with the right sign in 10 of 11 changes over 0.1 eV. Lone atoms' binding, nearly all on metals, had a median error of 26% (0.53 eV; always guessing the measured median gives 15%), too strong in 21 of 26, with the right sign in 48 of 62 changes over 0.1 eV. Whether the flat cluster of six is the lower gave the observed wetting in 50 of 59 pairs, and wrongly said 'wets' in 9 and 'does not wet' in 0, while guessing that metals alone are wetted gets 50. No nitride, silica or passivated face was among these. The search can miss a form's lowest cluster, and the slab, its mesh or a sheet's cell can be too small. A search of twice the effort from another seed, on 25 random pairs whose surface mostly stays intact, ended over 0.1 eV lower for 8 of 129 structures and as much higher for 1 (by at most 1.2 eV, or 11% of that one's binding against free atoms). It found 6 forms that the first hadn't, and missed 3. With a denser mesh (and a metal one layer thicker) or a wider sheet, the binding per atom of 12 clusters of four against free atoms moved by at most 0.09 eV (2%). Heaped less flat moved by at most 0.11 eV (10% of its mean size), but for one case whose new search missed the lowest heap, by 2.0 eV."], "members": [{"member": "2 atoms", "note": "A reacted structure lies 1.2 eV lower in r²SCAN+rVV10. Its own record lists doubts.", "r²SCAN+rVV10": 0.65, "PBEsol": 0.83, "rev-vdW-DF2": 0.71, "HSE06+D3(BJ)": 0.72}, {"member": "3 atoms", "note": "Its flat form's atoms differ in height by 1.3 Å, so that form isn't a level layer. A reacted structure lies 5.2 eV lower in r²SCAN+rVV10. Its own record lists doubts.", "r²SCAN+rVV10": -0.48, "PBEsol": -0.28}, {"member": "4 atoms", "note": "Its flat form's atoms differ in height by 1.5 Å, so that form isn't a level layer. A reacted structure lies 5.3 eV lower in r²SCAN+rVV10. Its own record lists doubts.", "r²SCAN+rVV10": 0.92, "PBEsol": 0.62, "rev-vdW-DF2": 0.67, "HSE06+D3(BJ)": 1.28}, {"member": "5 atoms", "note": "A reacted structure lies 7.0 eV lower in r²SCAN+rVV10. Its own record lists doubts.", "r²SCAN+rVV10": -0.21, "PBEsol": -0.18, "rev-vdW-DF2": -0.24}], "agreement": {"margin": 0.05, "all methods": {"on_each_member's_sign": {"agree": 4, "disagree": 0}, "on_each_pair's_order": {"agree": 5, "disagree": 1}}, "PBEsol against r²SCAN+rVV10": {"on_each_member's_sign": {"agree": 4, "disagree": 0}, "on_each_pair's_order": {"agree": 5, "disagree": 1}, "mean_difference": 0.0275, "mean_absolute_difference_as_percent_of_the_mean_size": 31.4, "mean_absolute_difference_in_changes_between_members_as_percent_of_their_mean_size": 32.6}, "rev-vdW-DF2 against r²SCAN+rVV10": {"on_each_member's_sign": {"agree": 3, "disagree": 0}, "on_each_pair's_order": {"agree": 2, "disagree": 0, "too_close_to_tell": 1}, "mean_difference": -0.0733, "mean_absolute_difference_as_percent_of_the_mean_size": 19.1, "mean_absolute_difference_in_changes_between_members_as_percent_of_their_mean_size": 27.4}, "HSE06+D3(BJ) against r²SCAN+rVV10": {"on_each_member's_sign": {"agree": 2, "disagree": 0}, "on_each_pair's_order": {"agree": 1, "disagree": 0}, "mean_difference": 0.215, "mean_absolute_difference_as_percent_of_the_mean_size": 27.4, "mean_absolute_difference_in_changes_between_members_as_percent_of_their_mean_size": 107.4}}}, {"quantity": "binding of the last atom, against a lone adatom, in eV", "methods_and_checks": ["Slab DFT in our DFT code, on the lowest flat and heaped clusters that a search with learned potentials and DFT found. Each semilocal method relaxed those, and any hybrid's or VASP's values are single points. A positive binding is a gain. One that breaks or much stretches a bond of the slab counts as reacted, and is used only where no other was found, or where most clusters react. A cluster is heaped if an atom sits on top of others, or stands over 1.2 Å above one and clearly further from the slab, so an upright one counts. Any other is called flat, and can be tilted, puckered or even three-dimensional. Either may be a saddle. This method missed our own marks against measurements. In r²SCAN+rVV10, dimers' binding on metals had a median error of 47% (0.09 eV; always guessing the measured median gives 34%), too strong in 6 of 14, with the right sign in 10 of 11 changes over 0.1 eV. Lone atoms' binding, nearly all on metals, had a median error of 26% (0.53 eV; always guessing the measured median gives 15%), too strong in 21 of 26, with the right sign in 48 of 62 changes over 0.1 eV. Whether the flat cluster of six is the lower gave the observed wetting in 50 of 59 pairs, and wrongly said 'wets' in 9 and 'does not wet' in 0, while guessing that metals alone are wetted gets 50. No nitride, silica or passivated face was among these. The search can miss a form's lowest cluster, and the slab, its mesh or a sheet's cell can be too small. A search of twice the effort from another seed, on 25 random pairs whose surface mostly stays intact, ended over 0.1 eV lower for 8 of 129 structures and as much higher for 1 (by at most 1.2 eV, or 11% of that one's binding against free atoms). It found 6 forms that the first hadn't, and missed 3. With a denser mesh (and a metal one layer thicker) or a wider sheet, the binding per atom of 12 clusters of four against free atoms moved by at most 0.09 eV (2%). Heaped less flat moved by at most 0.11 eV (10% of its mean size), but for one case whose new search missed the lowest heap, by 2.0 eV."], "members": [{"member": "2 atoms", "note": "A reacted structure lies 1.2 eV lower in r²SCAN+rVV10. Its own record lists doubts.", "r²SCAN+rVV10": 0.15, "PBEsol": -0.05, "rev-vdW-DF2": -0.02, "HSE06+D3(BJ)": 0.28}, {"member": "3 atoms", "note": "Its flat form's atoms differ in height by 1.3 Å, so that form isn't a level layer. A reacted structure lies 5.2 eV lower in r²SCAN+rVV10. Its own record lists doubts.", "r²SCAN+rVV10": 0.87, "PBEsol": 0.43}, {"member": "4 atoms", "note": "Its flat form's atoms differ in height by 1.5 Å, so that form isn't a level layer. A reacted structure lies 5.3 eV lower in r²SCAN+rVV10. Its own record lists doubts.", "r²SCAN+rVV10": 1.45, "PBEsol": 1.12}, {"member": "5 atoms", "note": "A reacted structure lies 7.0 eV lower in r²SCAN+rVV10. Its own record lists doubts.", "r²SCAN+rVV10": -0.57, "PBEsol": -0.77, "rev-vdW-DF2": -0.86}], "agreement": {"margin": 0.05, "all methods": {"on_each_member's_sign": {"agree": 3, "disagree": 0, "too_close_to_tell": 1}, "on_each_pair's_order": {"agree": 6, "disagree": 0}}, "PBEsol against r²SCAN+rVV10": {"on_each_member's_sign": {"agree": 3, "disagree": 0, "too_close_to_tell": 1}, "on_each_pair's_order": {"agree": 6, "disagree": 0}, "mean_difference": -0.292, "mean_absolute_difference_as_percent_of_the_mean_size": 38.5, "mean_absolute_difference_in_changes_between_members_as_percent_of_their_mean_size": 12.5}, "rev-vdW-DF2 against r²SCAN+rVV10": {"on_each_member's_sign": {"agree": 1, "disagree": 0, "too_close_to_tell": 1}, "on_each_pair's_order": {"agree": 1, "disagree": 0}, "mean_difference": -0.23, "mean_absolute_difference_as_percent_of_the_mean_size": 63.9, "mean_absolute_difference_in_changes_between_members_as_percent_of_their_mean_size": 16.7}}}, {"quantity": "energy per atom over the bulk metal, in eV", "methods_and_checks": ["Slab DFT in our DFT code, on the lowest flat and heaped clusters that a search with learned potentials and DFT found. Each semilocal method relaxed those, and any hybrid's or VASP's values are single points. A positive binding is a gain. One that breaks or much stretches a bond of the slab counts as reacted, and is used only where no other was found, or where most clusters react. A cluster is heaped if an atom sits on top of others, or stands over 1.2 Å above one and clearly further from the slab, so an upright one counts. Any other is called flat, and can be tilted, puckered or even three-dimensional. Either may be a saddle. This method missed our own marks against measurements. In r²SCAN+rVV10, dimers' binding on metals had a median error of 47% (0.09 eV; always guessing the measured median gives 34%), too strong in 6 of 14, with the right sign in 10 of 11 changes over 0.1 eV. Lone atoms' binding, nearly all on metals, had a median error of 26% (0.53 eV; always guessing the measured median gives 15%), too strong in 21 of 26, with the right sign in 48 of 62 changes over 0.1 eV. Whether the flat cluster of six is the lower gave the observed wetting in 50 of 59 pairs, and wrongly said 'wets' in 9 and 'does not wet' in 0, while guessing that metals alone are wetted gets 50. No nitride, silica or passivated face was among these. The search can miss a form's lowest cluster, and the slab, its mesh or a sheet's cell can be too small. A search of twice the effort from another seed, on 25 random pairs whose surface mostly stays intact, ended over 0.1 eV lower for 8 of 129 structures and as much higher for 1 (by at most 1.2 eV, or 11% of that one's binding against free atoms). It found 6 forms that the first hadn't, and missed 3. With a denser mesh (and a metal one layer thicker) or a wider sheet, the binding per atom of 12 clusters of four against free atoms moved by at most 0.09 eV (2%). Heaped less flat moved by at most 0.11 eV (10% of its mean size), but for one case whose new search missed the lowest heap, by 2.0 eV."], "members": [{"member": "2 atoms", "note": "A reacted structure lies 1.2 eV lower in r²SCAN+rVV10. Its own record lists doubts.", "r²SCAN+rVV10": 1.23, "PBEsol": 0.93, "rev-vdW-DF2": 0.64}, {"member": "3 atoms", "note": "Its flat form's atoms differ in height by 1.3 Å, so that form isn't a level layer. A reacted structure lies 5.2 eV lower in r²SCAN+rVV10. Its own record lists doubts.", "r²SCAN+rVV10": 0.97, "PBEsol": 0.78}, {"member": "4 atoms", "note": "Its flat form's atoms differ in height by 1.5 Å, so that form isn't a level layer. A reacted structure lies 5.3 eV lower in r²SCAN+rVV10. Its own record lists doubts.", "r²SCAN+rVV10": 0.69, "PBEsol": 0.53, "rev-vdW-DF2": 0.25}, {"member": "5 atoms", "note": "A reacted structure lies 7.0 eV lower in r²SCAN+rVV10. Its own record lists doubts.", "r²SCAN+rVV10": 0.93, "PBEsol": 0.76, "rev-vdW-DF2": 0.5}], "agreement": {"margin": 0.04, "all methods": {"on_each_member's_sign": {"agree": 4, "disagree": 0}, "on_each_pair's_order": {"agree": 5, "disagree": 0, "too_close_to_tell": 1}}, "PBEsol against r²SCAN+rVV10": {"on_each_member's_sign": {"agree": 4, "disagree": 0}, "on_each_pair's_order": {"agree": 5, "disagree": 0, "too_close_to_tell": 1}, "mean_difference": -0.205, "mean_absolute_difference_as_percent_of_the_mean_size": 21.5, "mean_absolute_difference_in_changes_between_members_as_percent_of_their_mean_size": 26.5}, "rev-vdW-DF2 against r²SCAN+rVV10": {"on_each_member's_sign": {"agree": 3, "disagree": 0}, "on_each_pair's_order": {"agree": 3, "disagree": 0}, "mean_difference": -0.487, "mean_absolute_difference_as_percent_of_the_mean_size": 51.2, "mean_absolute_difference_in_changes_between_members_as_percent_of_their_mean_size": 29.6}}}]}